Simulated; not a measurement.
{"series": "Tensile strength of grain boundaries of Ni (fcc) with Sb", "what_changes": "the boundary, and with it the coverage", "about": "These values are gathered from the members' own records, and the series may have further members that aren't given here. A pair of members is compared in the methods that have both. The methods disagree on it if two put it in opposite orders, each by more than any stated margin, and it's otherwise too close to tell if one is within that margin. Signs are counted likewise. A percentage is null where the mean size is within the margin. Agreement between methods doesn't show that they're right.", "quantities": [{"quantity": "the ideal tensile strength, in GPa", "methods_and_checks": ["Plane-wave PAW DFT in VASP 6.6.1 (our patched build, which its runs name), at 0 K, without vibrations or spin–orbit coupling. A periodic bicrystal is stretched along its boundaries' normal, with its width held at the bulk's and no shear strain, and its atoms are relaxed at each step. The strength is the highest normal stress on that path. r²SCAN, PBEsol and RPBE each have a path of their own, on their own lattice and with their own random shaking. The cell is too small for a crack or a dislocation to start locally, so this is an ideal strength, far above a real one. In our tests, other shaking and a finer k-mesh changed 15 strengths of six boundaries by a median 2%, but one by over 10% (Cu with Bi), and moved Cu's stresses before the peak by up to 9% of its strength, and Al's by about 5%. Merely rerunning an Ir boundary that rearranges changed its strength by up to 12%. Doubling the cell's narrow side lowered the strength of Mo's Σ5 (310) by 11%, and made the Σ3 (111) of Mo and W give way sooner too, but didn't change that of NiAl's Σ5 (310). A second code, our DFT code, with the unstretched cell's height and shear relaxed, gave seven r²SCAN strengths from 5% lower to 0.5% higher. This sort passed its lab check, of the sign of a guest's effect in metals, but with no margin. By the median of two or three boundaries, r²SCAN had the right sign for 36 of 37 pairs of guest and metal that mechanical tests find embrittled, and for 4 of 6 that they find strengthened. Three of those six changes are within 2% of zero, and it wrongly has Th weaken Ir by about 30%. Two more pairs had too few values. Most of the measurements are loose, and the strengths' sizes are unchecked."], "members": [{"member": "Σ5 (210)[001] symmetric tilt boundary, at 7.4 atoms per nm²"}, {"member": "Σ5 (310)[001] symmetric tilt boundary, at 5.2 atoms per nm²"}]}, {"quantity": "its change from that of the clean boundary, in per cent", "methods_and_checks": ["Plane-wave PAW DFT in VASP 6.6.1 (our patched build, which its runs name), at 0 K, without vibrations or spin–orbit coupling. A periodic bicrystal is stretched along its boundaries' normal, with its width held at the bulk's and no shear strain, and its atoms are relaxed at each step. The strength is the highest normal stress on that path. r²SCAN, PBEsol and RPBE each have a path of their own, on their own lattice and with their own random shaking. The cell is too small for a crack or a dislocation to start locally, so this is an ideal strength, far above a real one. In our tests, other shaking and a finer k-mesh changed 15 strengths of six boundaries by a median 2%, but one by over 10% (Cu with Bi), and moved Cu's stresses before the peak by up to 9% of its strength, and Al's by about 5%. Merely rerunning an Ir boundary that rearranges changed its strength by up to 12%. Doubling the cell's narrow side lowered the strength of Mo's Σ5 (310) by 11%, and made the Σ3 (111) of Mo and W give way sooner too, but didn't change that of NiAl's Σ5 (310). A second code, our DFT code, with the unstretched cell's height and shear relaxed, gave seven r²SCAN strengths from 5% lower to 0.5% higher. This sort passed its lab check, of the sign of a guest's effect in metals, but with no margin. By the median of two or three boundaries, r²SCAN had the right sign for 36 of 37 pairs of guest and metal that mechanical tests find embrittled, and for 4 of 6 that they find strengthened. Three of those six changes are within 2% of zero, and it wrongly has Th weaken Ir by about 30%. Two more pairs had too few values. Most of the measurements are loose, and the strengths' sizes are unchecked."], "members": [{"member": "Σ5 (210)[001] symmetric tilt boundary, at 7.4 atoms per nm²"}, {"member": "Σ5 (310)[001] symmetric tilt boundary, at 5.2 atoms per nm²"}]}]}